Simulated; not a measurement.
{"solid": "Hf2P", "about": "A crystal that was calculated as a possible film or rival in conductors' atomic layer deposition. It may be unstable, or no solid at these temperatures. It was relaxed from a database's structure, with no shaking. No other forms were searched, so this needn't be the lowest or the usual one.", "method": "Plane-wave PAW DFT, with no Hubbard U or spin–orbit coupling. rev-vdW-DF2 made the structures, and the other functionals are single points on those. Each energy had a search for lower electronic states, and is extrapolated to no smearing. optB88-vdW is close kin to rev-vdW-DF2, so their agreement shows little, and RPBE has no dispersion, which leaves layered and molecular crystals strained or unbound. Every functional's thermal terms come from rev-vdW-DF2's harmonic phonons (by phonopy), at a fixed volume, with no electronic, magnetic or configurational entropy. Melting, sublimation and other changes of phase are ignored.", "lab_check": "This sort of solid hasn't been checked against measurements here.", "formation_in_eV_an_atom": {"from": "solid Hf and black phosphorus", "static_energy": {"rev-vdW-DF2": -1.022, "r²SCAN+rVV10": -1.121, "optB88-vdW": -0.993, "RPBE": -0.983}, "agreement_on_that": "The methods agree on the sign, and range over 0.14 eV an atom, or 13% of their mean.", "enthalpy_at_298_K": {"rev-vdW-DF2": -1.021, "r²SCAN+rVV10": -1.12, "optB88-vdW": -0.992, "RPBE": -0.982}, "free_energy_at_200_°C": {"rev-vdW-DF2": -1.0, "r²SCAN+rVV10": -1.098, "optB88-vdW": -0.971, "RPBE": -0.961}, "free_energy_at_300_°C": {"rev-vdW-DF2": -0.995, "r²SCAN+rVV10": -1.094, "optB88-vdW": -0.966, "RPBE": -0.956}, "free_energy_at_400_°C": {"rev-vdW-DF2": -0.99, "r²SCAN+rVV10": -1.089, "optB88-vdW": -0.961, "RPBE": -0.951}}, "in_rev-vdW-DF2": {"space_group": "Pnnm (58)", "volume_in_Å³_an_atom": 18.29, "shortest_distances_in_Å": {"Hf–Hf": 3.018, "Hf–P": 2.591}, "structure": {"cell": {"a_Å": 12.217, "b_Å": 15.019, "c_Å": 3.588, "alpha": 90.0, "beta": 90.0, "gamma": 90.0}, "fractional_positions": "Hf 0.8833 0.4162 0.0000; Hf 0.1167 0.5838 0.0000; Hf 0.3833 0.0838 0.5000; Hf 0.6167 0.9162 0.5000; Hf 0.8125 0.2089 0.0000; Hf 0.1875 0.7911 0.0000; Hf 0.3125 0.2911 0.5000; Hf 0.6875 0.7089 0.5000; Hf 0.4742 0.3938 0.0000; Hf 0.5258 0.6062 0.0000; Hf 0.9742 0.1062 0.5000; Hf 0.0258 0.8938 0.5000; Hf 0.0970 0.2541 0.0000; Hf 0.9030 0.7459 0.0000; Hf 0.5970 0.2459 0.5000; Hf 0.4030 0.7541 0.5000; Hf 0.1593 0.0224 0.0000; Hf 0.8407 0.9776 0.0000; Hf 0.6593 0.4776 0.5000; Hf 0.3407 0.5224 0.5000; Hf 0.5876 0.0760 0.0000; Hf 0.4124 0.9240 0.0000; Hf 0.0876 0.4240 0.5000; Hf 0.9124 0.5760 0.5000; P 0.6875 0.3499 0.0000; P 0.3125 0.6501 0.0000; P 0.1875 0.1501 0.5000; P 0.8125 0.8499 0.5000; P 0.4423 0.2116 0.0000; P 0.5577 0.7884 0.0000; P 0.9423 0.2884 0.5000; P 0.0577 0.7116 0.5000; P 0.2447 0.4097 0.0000; P 0.7553 0.5903 0.0000; P 0.7447 0.0903 0.5000; P 0.2553 0.9097 0.5000"}, "phonons": {"atoms_in_the_supercell": 108, "highest_in_cm⁻¹_with_no_LO–TO_splitting": 358, "zero_point_energy_in_eV_an_atom": 0.034, "entropy_at_298_K_in_J/K_a_mole_of_formula_units": 98.4}}, "run_times": ["rev-vdW-DF2 relaxation of a crystal (36 atoms): 46 s on 16 vCPUs (AMD EPYC).", "rev-vdW-DF2 single point, with a search for lower electronic states (36 atoms): 94 s on 16 vCPUs (AMD EPYC).", "r²SCAN+rVV10 single point, with a search for lower electronic states (36 atoms): 226 s on 16 vCPUs (AMD EPYC).", "optB88-vdW single point, with a search for lower electronic states (36 atoms): 383 s on 16 vCPUs (Intel Xeon).", "RPBE single point, with a search for lower electronic states (36 atoms): 85 s on 16 vCPUs (AMD EPYC).", "rev-vdW-DF2 forces for phonopy's finite displacements, in the DFT code (108 atoms): 2,152 s on 16 vCPUs (AMD EPYC)."]}